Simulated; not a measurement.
{"material": "amorphous Sb₁₃Ge₉S₅₅.₄Te₂₂.₆", "family": "chalcogenide glasses", "design": {"Ge": 9, "As": 0, "Sb": 13, "Si": 0, "Ga": 0, "chalcogens": {"S": 71, "Te": 29}}, "nominal_atomic_percent": {"Sb": 13, "Ge": 9, "S": 55.38, "Te": 22.62}, "method": "One small cell of this glass. Two learned potentials were used, both NEPs fitted to r²SCAN-D3. The second is the first, fitted further with 1,739 structures of Sb with S, Se or Te. The second quenched this cell from the melt, at the density of its own larger glasses. The first's quench, which is also among the runs, only gave the glass's own record its density. r²SCAN-D3 in the DFT code relaxed the atoms without spin, with the volume held, and HSE06 was run on the result. A gap lies between a cell's highest filled and lowest empty levels at Γ. The gap without tail states leaves about four orbitals per hundred atoms out of each band. The formation energy is from the elements' crystals, with no correction. The quench is many orders of magnitude faster than any real melt's, and the glass has no hydrogen or pores, so a deposited film may be denser or lighter. This composition may crystallise or unmix when it is really melted. The potentials' structures are approximate, which can leave the gaps a little too narrow, and the second's haven't been compared with measurements.", "check_against_measurements": "None of these values has been checked against measurements.", "atoms_in_the_cell": {"Ge": 7, "S": 44, "Sb": 10, "Te": 18}, "shows_crystalline_order": false, "formation_energy_ev_per_atom": -0.095, "r2scan_gap_ev": null, "r2scan_gap_without_tail_states_ev": 1.611, "hse06_gap_ev": null, "hse06_gap_without_tail_states_ev": 2.15, "relaxation": {"converged": true, "largest_force_left_ev_per_angstrom": 0.043}, "structure_from_the_learned_potential": {"cubic_cell_side_angstrom": 13.34, "positions_angstrom": {"Ge": [[6.186, 2.82, 3.708], [0.122, 6.623, 3.141], [8.66, 9.775, 11.977], [4.325, 0.803, 4.81], [0.099, 7.577, 6.254], [5.057, 2.148, 0.319], [8.082, 3.222, 6.698]], "S": [[13.271, 0.609, 0.185], [0.681, 10.283, 0.076], [8.965, 4.792, 8.026], [7.549, 8.182, 13.122], [2.92, 2.487, 0.787], [11.61, 11.134, 6.79], [11.52, 11.146, 1.903], [7.727, 4.123, 4.656], [11.251, 6.539, 3.361], [0.995, 8.974, 7.737], [2.855, 12.965, 3.64], [8.614, 13.084, 11.696], [2.83, 0.044, 11.366], [4.107, 3.02, 4.509], [5.495, 2.617, 11.492], [8.314, 9.699, 2.695], [0.045, 11.33, 10.019], [6.453, 0.624, 4.15], [0.525, 6.74, 0.958], [0.24, 10.938, 1.927], [10.707, 2.422, 12.864], [7.443, 7.414, 5.938], [6.474, 3.389, 1.555], [2.389, 4.638, 9.726], [1.096, 4.787, 4.0], [6.3, 2.19, 7.579], [10.193, 1.201, 2.685], [4.065, 10.833, 9.024], [4.073, 6.162, 1.43], [7.428, 10.064, 10.093], [11.211, 7.573, 6.594], [10.046, 12.615, 10.342], [4.643, 7.422, 10.526], [0.781, 8.41, 4.286], [8.633, 11.671, 13.215], [8.82, 8.174, 1.401], [12.548, 1.783, 9.971], [5.344, 5.088, 7.686], [10.804, 9.235, 11.735], [4.967, 8.871, 3.691], [3.791, 0.073, 6.835], [8.729, 9.473, 8.61], [4.473, 10.332, 12.58], [5.478, 13.309, 0.644]], "Sb": [[7.479, 9.804, 6.446], [11.848, 11.553, 11.912], [2.345, 0.076, 0.453], [5.137, 12.513, 11.593], [7.21, 6.562, 8.276], [3.544, 6.518, 8.49], [1.86, 12.209, 5.785], [13.104, 2.689, 12.217], [3.103, 9.351, 10.804], [12.134, 9.64, 8.731]], "Te": [[1.021, 5.991, 11.19], [0.723, 5.043, 6.403], [9.352, 3.449, 11.156], [12.152, 6.002, 9.507], [9.673, 1.153, 6.731], [6.569, 4.76, 11.507], [6.067, 10.469, 2.248], [2.541, 8.094, 0.871], [10.241, 6.124, 11.535], [7.371, 13.314, 7.785], [10.58, 9.544, 5.228], [0.22, 1.149, 6.264], [4.519, 9.486, 7.084], [10.796, 4.819, 1.688], [12.005, 2.772, 3.171], [5.699, 6.609, 3.165], [11.02, 12.55, 3.834], [1.28, 1.331, 8.807]]}}, "structure_relaxed_by_dft": {"cubic_cell_side_angstrom": 13.34, "positions_angstrom": {"Ge": [[6.117, 2.606, 3.678], [0.108, 6.796, 3.242], [8.436, 9.582, 11.983], [4.138, 0.746, 4.818], [0.017, 7.755, 6.361], [5.038, 2.113, 0.315], [7.971, 2.982, 6.68]], "S": [[13.269, 0.421, 13.182], [0.962, 10.52, 13.233], [8.861, 4.718, 7.789], [7.174, 8.02, 13.115], [2.877, 2.322, 0.697], [11.535, 11.543, 7.065], [11.732, 10.755, 2.038], [7.65, 3.894, 4.65], [11.253, 6.445, 3.427], [0.863, 9.159, 7.856], [2.669, 12.769, 3.811], [8.64, 12.972, 11.907], [2.892, 13.24, 11.222], [4.03, 2.934, 4.387], [5.454, 2.726, 11.508], [8.567, 8.675, 2.776], [0.052, 11.48, 10.122], [6.244, 0.417, 4.12], [0.726, 6.748, 1.107], [0.411, 10.459, 1.886], [10.66, 2.612, 12.634], [7.611, 7.527, 6.085], [6.477, 3.266, 1.579], [2.413, 4.62, 10.134], [1.283, 5.093, 4.105], [6.19, 2.138, 7.68], [10.395, 1.205, 2.486], [3.838, 10.933, 9.005], [4.457, 6.363, 1.472], [7.189, 9.981, 10.13], [11.099, 7.881, 6.587], [10.233, 12.763, 10.626], [4.668, 7.472, 10.433], [0.728, 8.589, 4.433], [8.708, 11.441, 13.278], [8.434, 7.2, 1.083], [12.517, 1.843, 9.757], [5.184, 5.215, 7.558], [10.517, 8.87, 11.785], [4.97, 9.093, 3.822], [3.697, 0.212, 6.932], [8.492, 10.406, 8.561], [4.837, 10.336, 12.498], [5.484, 13.268, 0.485]], "Sb": [[7.226, 9.947, 6.406], [12.039, 11.698, 12.155], [2.414, 13.16, 0.298], [5.252, 12.526, 11.408], [7.147, 6.482, 8.273], [3.338, 6.444, 8.632], [1.605, 12.498, 6.086], [13.056, 2.643, 12.007], [3.211, 9.385, 10.9], [12.027, 9.858, 8.878]], "Te": [[0.987, 6.229, 11.135], [0.492, 5.137, 6.395], [9.493, 3.297, 10.554], [12.126, 6.252, 9.42], [9.651, 1.008, 6.925], [7.164, 4.398, 11.563], [6.86, 10.195, 2.515], [2.802, 8.007, 1.014], [10.12, 6.39, 11.227], [7.302, 13.261, 8.023], [10.56, 9.972, 5.485], [0.196, 1.654, 6.025], [4.425, 9.587, 7.112], [11.058, 4.904, 1.54], [12.338, 2.725, 2.561], [5.291, 6.776, 3.774], [11.3, 12.632, 3.582], [1.282, 1.505, 8.56]]}}, "notes_on_the_results": {"why_null": "Values of r2scan_gap_ev and hse06_gap_ev that aren't known to be sound are left out."}, "run_times": ["the first learned potential's quench at 0.5 K/ps in LAMMPS, 4 melts to a run, 4 runs (399 to 401 atoms): 4,825 to 6,165 s each on 4 vCPUs (AMD EPYC, Intel Xeon).", "the second learned potential's quench at 0.5 K/ps in LAMMPS, 16 melts to a run: 5,559 s on 16 vCPUs (AMD EPYC).", "the second learned potential's quench of small cells in LAMMPS, 6 cells to a run: 138 s on 8 vCPUs (AMD EPYC).", "r²SCAN-D3 relaxation of the atoms in the DFT code, 6 cells to a run: 612 s on 16 vCPUs (Intel Xeon).", "HSE06 single point, 6 cells to a run: 339 s on 16 vCPUs (Intel Xeon).", "r²SCAN-D3 single point, 6 cells to a run: 95 s on 16 vCPUs (Intel Xeon)."]}